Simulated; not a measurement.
{"material": "R-3m KHoS₂(10-14) on Fm-3m Li₂Se(110)", "family": "junctions of semiconductors and insulators", "design": {"substrate": "Li2Se", "film": "KHoS2", "fit": 1}, "method": "One abrupt interface between two stoichiometric slabs in vacuum, at 0 K, with the film strained to the substrate. Indices are on the axes of each space group's standard setting. Each crystal was relaxed beforehand in r²SCAN+rVV10 in VASP. The learned potential PET-MAD ranked its faces and endings, and with D3 chose the arrangement, and but for magnetic metals and some other magnets set the film's thinning and inner displacements and each slab's far face, which DFT holds as they are. r²SCAN+rVV10 in our DFT code (PAW, 480 eV, dipole correction) relaxed up to 6 Å on each side of the interface, and the same atoms of each slab alone, for up to three pairs of endings. The values are those of the pair with the highest work of separation less the cost of its two cuts, which is the potential's less what the bare slabs gain in DFT. Band edges are those of the unstrained bulk crystals in HSE06, plus any spin–orbit shift from r²SCAN in VASP, lined up by the atoms' potentials in each slab's middle, and followed to the interface along any field there.", "check_against_measurements": {"summary": "The valence offsets were compared with published measurements on 103 pairs, whatever face was measured, and the conduction offsets on 40, many of them derived from measured gaps. They were 0.91 and 0.93 eV off (root mean square). Half of the valence offsets were within 0.38 eV, but 19 missed by over 1 eV, and the worst by 3.9 eV. Sorted afterwards, those with a face that is said to be made neutral by a partly filled plane, or with a warning of a field, did no better than predicting no change, and those with a gap of over 6 eV were about 1.2 eV off. The work and the dipole are unchecked. About a fifth of the library was added after this comparison: most of its magnets, ordered alloys and semimetals, every crystal of over 24 atoms, and those with Pr, Nd or a noble gas.", "properties": {"valence offset": {"bar": "missed, with a mean error in a change of 0.92 eV, against a bar of 0.35 and 1.76 for predicting no change", "least_change_taken_as_resolved": "0.95 eV"}, "conduction offset": {"bar": "missed, with a mean error in a change of 0.70 eV, against a bar of 0.35 and 1.42 for predicting no change", "least_change_taken_as_resolved": "0.95 eV"}}}, "known_limit": "Where our DFT code holds a lanthanide's 4f shell in the core, it uses pslibrary's PAW files with an added f projector. That projector was set by agreement with VASP, so a repeat in VASP isn't wholly independent. Our DFT code often warns that a k-mesh, which is shifted off Γ, lacks the crystal's symmetry. For 107 bulk crystals with that warning, the HSE06 gaps were within 0.1 eV of VASP's. Its effect on the slabs is untested.", "warnings": ["The 4f electrons of Ho are held in the core, as for a trivalent atom, by pslibrary's PAW files with an added f projector that was set by agreement with VASP.", "Nothing tests how far the two crystals would react in time, or whether this interface could be grown. Other faces, endings or oxygen contents can give very different values."], "substrate": {"formula": "Li2Se", "space_group": "Fm-3m", "lattice_lengths_A": [5.954, 5.954, 5.954], "face": "(110)", "cells_in_the_ending": 1, "outer_planes_before_relaxing": "Li₂Se, Li₂Se at 2.1 Å", "on_the_relaxed_bare_face": "each element's outermost atom lies at a depth of 0.0 Å for Se and 0.1 Å for Li", "hse06_gap_eV": 3.68, "r2scan_rvv10_gap_without_spin_orbit_coupling_eV": 3.4, "spin_orbit_coupling_included": true, "bare_ionisation_energy_eV": 5.78, "bare_electron_affinity_eV": 2.11}, "film": {"formula": "KHoS2", "space_group": "R-3m", "lattice_lengths_A": [4.0, 4.0, 21.816], "face": "(10-14)", "cells_in_the_ending": 1, "outer_planes_before_relaxing": "KHoS, S at 0.4 Å, KHoS at 3.0 Å", "on_the_relaxed_bare_face": "each element's outermost atom lies at a depth of 0.0 Å for K, 0.0 Å for S and 0.5 Å for Ho", "note": "The lattice lengths are the unstrained crystal's, and the bare levels the strained film's.", "hse06_gap_eV": 3.18, "r2scan_rvv10_gap_without_spin_orbit_coupling_eV": 2.65, "spin_orbit_coupling_included": true, "bare_ionisation_energy_eV": 5.3, "bare_electron_affinity_eV": 2.12}, "fit": "3 cells of KHoS₂(10-14) on 4 of Li₂Se(110), with [20-2-1] along [1-10], in 100.3 Å² and 192 atoms; the film is strained by −0.8% and −2.3% in the plane and +0.9% along its normal", "values": {"valence_offset_eV": -0.4, "conduction_offset_eV": -0.9, "work_of_separation_J_per_m2": 0.69, "shortest_distance_across_A": 2.48, "interface_dipole_eV": -0.88, "alignment": "staggered (type II), with the lower conduction edge in KHoS₂ and the higher valence edge in Li₂Se"}, "standard_errors": {}, "definitions": {"valence_offset_eV": "The film's valence edge less the substrate's.", "conduction_offset_eV": "The film's conduction edge less the substrate's.", "work_of_separation_J_per_m2": "The energy to part the interface into two relaxed slabs, with the film still strained.", "shortest_distance_across_A": "The shortest distance between an atom of the substrate and one of the film.", "interface_dipole_eV": "How far joining raises the film's levels against the substrate's, from where a common vacuum level puts them."}, "search": ["the learned potential PET-MAD, with D3's dispersion, relaxed 32 placings, and has a work of separation of 0.76 J/m² for this one", "Li₂Se ends, before relaxing and in one cell of its face, in Li₂Se, Li₂Se at 2.1 Å", "KHoS₂ ends, before relaxing and in one cell of its face, in KHoS, S at 0.4 Å, KHoS at 3.0 Å", "the potential has no spin, and was given Y in place of Ho"], "other_endings": [], "bonding": "shortest distance across 2.48 Å (S–Li, the film's atom first); contacts within 1.17 times their covalent radii and 0.7 Å of both atoms' shortest: S–Li 6.0 per nm² at 2.48–2.68 Å, Ho–Se 2.0 per nm² at 2.83 Å, K–Se 2.0 per nm² at 3.06 Å, K–Li 2.0 per nm² at 3.62–3.63 Å", "structure": {"cell_A": [[8.42, 0.0, 0.0], [0.0, 11.908, 0.0], [0.0, 0.0, 50.4]], "symbols": "Li Li Se Li Li Se Li Li Se Li Li Se Li Li Se Li Li Se Li Li Se Li Li Se Li Li Se Li Li Se Li Li Se Li Li Se Li Li Se Li Li Se Li Li Se Li Li Se Li Li Se Li Li Se Li Li Se Li Li Se Li Li Se Li Li Se Li Li Se Li Li Se Li Li Se Li Li Se Li Li Se Li Li Se Li Li Se Li Li Se Li Li Se Li Li Se Li Li Se Li Li Se Li Li Se Li Li Se S K Ho S S K Ho S S K Ho S S K Ho S S K Ho S S K Ho S S K Ho S S K Ho S S K Ho S S K Ho S S K Ho S S K Ho S S K Ho S S K Ho S S K Ho S S K Ho S S K Ho S S K Ho S S K Ho S S K Ho S S K Ho S", "substrate_atoms": 108, "positions_from_the_learned_potential_A": [[2.11, 1.32, 6.62], [2.11, 4.63, 6.61], [0.0, 11.91, 6.52], [0.0, 4.49, 8.6], [8.42, 1.46, 8.6], [2.11, 2.98, 8.56], [2.11, 1.49, 10.7], [2.11, 4.47, 10.7], [0.0, 11.91, 10.71], [0.0, 4.47, 12.79], [0.0, 1.49, 12.79], [2.1, 2.98, 12.79], [2.1, 1.49, 14.9], [2.1, 4.47, 14.9], [0.0, 0.0, 14.9], [0.0, 4.47, 17.0], [0.0, 1.49, 17.0], [2.1, 2.98, 17.0], [2.09, 1.43, 19.04], [2.1, 4.52, 19.04], [8.42, 11.85, 19.06], [8.4, 4.46, 21.05], [8.4, 1.5, 21.05], [2.08, 2.98, 21.06], [2.04, 1.53, 23.07], [2.04, 4.41, 23.1], [0.02, 0.11, 23.1], [2.11, 7.28, 6.62], [2.11, 10.58, 6.61], [0.0, 5.95, 6.52], [0.0, 10.44, 8.6], [8.42, 7.42, 8.6], [2.11, 8.93, 8.56], [2.11, 7.44, 10.7], [2.11, 10.42, 10.7], [0.0, 5.95, 10.71], [0.0, 10.42, 12.79], [0.0, 7.44, 12.79], [2.1, 8.93, 12.79], [2.1, 7.44, 14.9], [2.1, 10.42, 14.9], [0.0, 5.95, 14.9], [0.0, 10.42, 17.0], [0.0, 7.44, 17.0], [2.1, 8.93, 17.0], [2.11, 7.47, 19.15], [2.11, 10.39, 19.15], [8.42, 6.01, 19.06], [0.0, 10.41, 21.24], [0.01, 7.45, 21.24], [2.12, 8.93, 21.42], [2.13, 7.12, 23.47], [2.13, 10.73, 23.47], [0.02, 5.84, 23.1], [6.32, 1.32, 6.62], [6.32, 4.63, 6.61], [4.21, 11.91, 6.52], [4.21, 4.49, 8.6], [4.21, 1.46, 8.6], [6.32, 2.98, 8.56], [6.32, 1.49, 10.7], [6.32, 4.47, 10.7], [4.21, 11.91, 10.71], [4.21, 4.47, 12.79], [4.21, 1.49, 12.79], [6.32, 2.98, 12.79], [6.32, 1.49, 14.9], [6.32, 4.47, 14.9], [4.21, 0.0, 14.9], [4.21, 4.47, 17.0], [4.21, 1.49, 17.0], [6.32, 2.98, 17.0], [6.32, 1.44, 19.05], [6.32, 4.51, 19.05], [4.21, 11.86, 19.08], [4.22, 4.39, 21.03], [4.22, 1.57, 21.03], [6.33, 2.98, 21.08], [6.36, 1.62, 23.24], [6.36, 4.33, 23.24], [4.18, 0.25, 23.11], [6.32, 7.28, 6.62], [6.32, 10.58, 6.61], [4.21, 5.95, 6.52], [4.21, 10.44, 8.6], [4.21, 7.42, 8.6], [6.32, 8.93, 8.56], [6.32, 7.44, 10.7], [6.32, 10.42, 10.7], [4.21, 5.95, 10.71], [4.21, 10.42, 12.79], [4.21, 7.44, 12.79], [6.32, 8.93, 12.79], [6.32, 7.44, 14.9], [6.32, 10.42, 14.9], [4.21, 5.95, 14.9], [4.21, 10.42, 17.0], [4.21, 7.44, 17.0], [6.32, 8.93, 17.0], [6.31, 7.48, 19.15], [6.32, 10.39, 19.15], [4.21, 5.99, 19.08], [4.2, 10.42, 21.24], [4.21, 7.44, 21.24], [6.3, 8.93, 21.42], [6.29, 7.11, 23.45], [6.29, 10.74, 23.46], [4.18, 5.7, 23.11], [8.25, 3.0, 43.87], [5.86, 4.98, 43.88], [1.56, 4.98, 43.47], [3.47, 3.0, 43.49], [1.65, 4.98, 40.82], [7.71, 3.0, 40.74], [3.56, 2.99, 40.73], [5.39, 4.98, 40.53], [3.5, 3.01, 37.96], [1.15, 4.97, 37.75], [5.37, 4.97, 37.75], [7.23, 2.96, 37.54], [5.31, 5.0, 35.01], [2.97, 2.99, 34.8], [7.18, 2.99, 34.8], [0.62, 4.95, 34.59], [7.13, 3.01, 32.06], [4.78, 4.97, 31.85], [0.58, 4.97, 31.85], [2.44, 2.96, 31.64], [0.53, 4.94, 29.09], [6.6, 2.98, 28.8], [2.41, 2.98, 28.83], [4.25, 4.96, 28.65], [2.41, 2.98, 25.93], [0.02, 0.99, 26.04], [4.29, 5.02, 25.87], [6.07, 2.98, 25.38], [8.25, 6.97, 43.87], [5.86, 8.95, 43.88], [1.56, 8.95, 43.47], [3.47, 6.97, 43.49], [1.65, 8.95, 40.82], [7.71, 6.97, 40.74], [3.56, 6.96, 40.73], [5.39, 8.95, 40.53], [3.5, 6.98, 37.96], [1.15, 8.94, 37.75], [5.37, 8.94, 37.75], [7.23, 6.93, 37.54], [5.31, 8.97, 35.01], [2.97, 6.96, 34.8], [7.18, 6.96, 34.8], [0.62, 8.92, 34.59], [7.13, 6.98, 32.06], [4.78, 8.94, 31.85], [0.58, 8.94, 31.85], [2.44, 6.93, 31.64], [0.52, 8.93, 29.08], [6.61, 6.94, 28.95], [2.36, 6.94, 28.89], [4.24, 8.93, 28.86], [2.4, 7.02, 26.12], [0.01, 4.97, 26.04], [4.34, 8.93, 26.25], [6.12, 7.02, 25.92], [8.25, 10.93, 43.87], [5.86, 1.01, 43.88], [1.56, 1.01, 43.47], [3.47, 10.94, 43.49], [1.65, 1.01, 40.82], [7.71, 10.93, 40.74], [3.56, 10.93, 40.73], [5.39, 1.01, 40.53], [3.5, 10.95, 37.96], [1.15, 1.0, 37.75], [5.37, 1.0, 37.75], [7.23, 10.9, 37.54], [5.31, 1.03, 35.01], [2.97, 10.93, 34.8], [7.18, 10.92, 34.8], [0.62, 0.98, 34.59], [7.13, 10.95, 32.06], [4.78, 1.0, 31.85], [0.58, 1.0, 31.85], [2.44, 10.9, 31.64], [0.53, 1.02, 29.09], [6.61, 10.93, 28.95], [2.36, 10.93, 28.89], [4.25, 1.0, 28.65], [2.4, 10.84, 26.12], [0.04, 8.94, 25.64], [4.29, 0.94, 25.87], [6.12, 10.85, 25.91]], "relaxed_positions_A": [[2.11, 1.32, 6.62], [2.11, 4.63, 6.61], [0.0, 11.91, 6.52], [0.0, 4.49, 8.6], [8.42, 1.46, 8.6], [2.11, 2.98, 8.56], [2.11, 1.49, 10.7], [2.11, 4.47, 10.7], [0.0, 11.91, 10.71], [0.0, 4.47, 12.79], [0.0, 1.49, 12.79], [2.1, 2.98, 12.79], [2.1, 1.49, 14.9], [2.1, 4.47, 14.9], [0.0, 0.0, 14.9], [0.0, 4.47, 17.0], [0.0, 1.49, 17.0], [2.1, 2.98, 17.0], [2.09, 1.44, 19.05], [2.09, 4.52, 19.05], [8.42, 11.85, 19.07], [8.4, 4.47, 21.07], [8.4, 1.49, 21.07], [2.08, 2.98, 21.07], [2.03, 1.53, 23.1], [2.03, 4.41, 23.11], [0.01, 0.11, 23.13], [2.11, 7.28, 6.62], [2.11, 10.58, 6.61], [0.0, 5.95, 6.52], [0.0, 10.44, 8.6], [8.42, 7.42, 8.6], [2.11, 8.93, 8.56], [2.11, 7.44, 10.7], [2.11, 10.42, 10.7], [0.0, 5.95, 10.71], [0.0, 10.42, 12.79], [0.0, 7.44, 12.79], [2.1, 8.93, 12.79], [2.1, 7.44, 14.9], [2.1, 10.42, 14.9], [0.0, 5.95, 14.9], [0.0, 10.42, 17.0], [0.0, 7.44, 17.0], [2.1, 8.93, 17.0], [2.11, 7.47, 19.16], [2.11, 10.39, 19.16], [8.42, 6.01, 19.07], [-0.0, 10.41, 21.26], [0.0, 7.45, 21.26], [2.12, 8.93, 21.45], [2.13, 7.14, 23.49], [2.13, 10.72, 23.49], [0.01, 5.84, 23.13], [6.32, 1.32, 6.62], [6.32, 4.63, 6.61], [4.21, 11.91, 6.52], [4.21, 4.49, 8.6], [4.21, 1.46, 8.6], [6.32, 2.98, 8.56], [6.32, 1.49, 10.7], [6.32, 4.47, 10.7], [4.21, 11.91, 10.71], [4.21, 4.47, 12.79], [4.21, 1.49, 12.79], [6.32, 2.98, 12.79], [6.32, 1.49, 14.9], [6.32, 4.47, 14.9], [4.21, 0.0, 14.9], [4.21, 4.47, 17.0], [4.21, 1.49, 17.0], [6.32, 2.98, 17.0], [6.32, 1.44, 19.05], [6.32, 4.51, 19.05], [4.21, 11.87, 19.09], [4.22, 4.39, 21.05], [4.22, 1.56, 21.05], [6.33, 2.98, 21.1], [6.37, 1.62, 23.26], [6.37, 4.33, 23.26], [4.17, 0.26, 23.15], [6.32, 7.28, 6.62], [6.32, 10.58, 6.61], [4.21, 5.95, 6.52], [4.21, 10.44, 8.6], [4.21, 7.42, 8.6], [6.32, 8.93, 8.56], [6.32, 7.44, 10.7], [6.32, 10.42, 10.7], [4.21, 5.95, 10.71], [4.21, 10.42, 12.79], [4.21, 7.44, 12.79], [6.32, 8.93, 12.79], [6.32, 7.44, 14.9], [6.32, 10.42, 14.9], [4.21, 5.95, 14.9], [4.21, 10.42, 17.0], [4.21, 7.44, 17.0], [6.32, 8.93, 17.0], [6.31, 7.48, 19.16], [6.31, 10.38, 19.16], [4.21, 5.99, 19.09], [4.2, 10.43, 21.26], [4.2, 7.42, 21.26], [6.29, 8.93, 21.44], [6.28, 7.13, 23.48], [6.28, 10.73, 23.48], [4.17, 5.69, 23.15], [8.28, 3.0, 43.86], [5.89, 4.98, 43.87], [1.59, 4.98, 43.46], [3.5, 3.0, 43.48], [1.68, 4.98, 40.8], [7.74, 3.0, 40.72], [3.59, 3.0, 40.72], [5.42, 4.98, 40.52], [3.53, 3.01, 37.95], [1.18, 4.97, 37.74], [5.39, 4.97, 37.74], [7.26, 2.97, 37.53], [5.34, 5.0, 35.0], [3.0, 2.99, 34.79], [7.21, 2.99, 34.79], [0.65, 4.95, 34.58], [7.16, 3.01, 32.05], [4.81, 4.97, 31.84], [0.6, 4.97, 31.84], [2.47, 2.97, 31.63], [0.56, 4.94, 29.11], [6.61, 2.98, 28.81], [2.43, 2.98, 28.84], [4.25, 4.96, 28.66], [2.42, 2.98, 25.98], [0.02, 0.99, 26.06], [4.28, 5.03, 25.9], [6.05, 2.98, 25.42], [8.28, 6.97, 43.86], [5.89, 8.95, 43.87], [1.59, 8.95, 43.46], [3.5, 6.97, 43.48], [1.68, 8.95, 40.8], [7.74, 6.97, 40.72], [3.59, 6.96, 40.72], [5.42, 8.95, 40.52], [3.53, 6.98, 37.95], [1.18, 8.94, 37.74], [5.39, 8.94, 37.74], [7.26, 6.94, 37.53], [5.34, 8.97, 35.0], [3.0, 6.96, 34.79], [7.21, 6.96, 34.79], [0.65, 8.92, 34.58], [7.16, 6.98, 32.05], [4.81, 8.94, 31.84], [0.6, 8.94, 31.84], [2.47, 6.94, 31.63], [0.55, 8.93, 29.1], [6.62, 6.95, 28.96], [2.37, 6.93, 28.9], [4.24, 8.93, 28.86], [2.41, 7.03, 26.15], [0.01, 4.97, 26.06], [4.33, 8.93, 26.28], [6.1, 7.02, 25.94], [8.28, 10.94, 43.86], [5.89, 1.01, 43.87], [1.59, 1.01, 43.46], [3.5, 10.94, 43.48], [1.68, 1.01, 40.8], [7.74, 10.94, 40.72], [3.59, 10.93, 40.72], [5.42, 1.01, 40.52], [3.53, 10.95, 37.95], [1.18, 1.01, 37.74], [5.39, 1.0, 37.74], [7.26, 10.91, 37.53], [5.34, 1.03, 35.0], [3.0, 10.93, 34.79], [7.21, 10.93, 34.79], [0.65, 0.98, 34.58], [7.16, 10.95, 32.05], [4.81, 1.01, 31.84], [0.6, 1.0, 31.84], [2.47, 10.91, 31.63], [0.56, 1.02, 29.11], [6.62, 10.92, 28.96], [2.37, 10.93, 28.9], [4.25, 1.0, 28.66], [2.41, 10.84, 26.15], [0.04, 8.93, 25.68], [4.28, 0.93, 25.9], [6.1, 10.85, 25.94]], "largest_force_eV_per_A": 0.035}, "run_times": ["structure search with the learned potential PET-MAD and D3 (192 atoms): 247 s on 16 vCPUs (AMD EPYC).", "r²SCAN+rVV10 potentials and edges of a bulk crystal in our DFT code, 2 runs (3 to 4 atoms): 6 to 9 s each on 16 vCPUs (AMD EPYC).", "HSE06 band edges of a bulk crystal in our DFT code (3 atoms): 5 s on 16 vCPUs (AMD EPYC).", "HSE06 band edges of a bulk crystal in our DFT code (4 atoms): 18 s on 16 vCPUs (AMD EPYC).", "r²SCAN+rVV10 relaxation of a slab in our DFT code, 3 runs (84 to 192 atoms): 72 to 364 s each on 16 vCPUs (Intel Xeon).", "r²SCAN+rVV10 single point of a slab in our DFT code, 3 runs (84 to 192 atoms): 127 to 263 s each on 16 vCPUs (Intel Xeon)."]}